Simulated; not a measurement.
{"formula": "CaAsO3", "space_group": "P-1", "property": "Bader charges", "method": {"name": "r²SCAN, with Bader's analysis of the density", "program": "our DFT code", "known_error": "In our tests on over 100 crystals, our DFT code's and VASP's mean charges of an element differed by 0.01 e in the median, and by about 0.3 e at most, in perchlorates, where our DFT code's match a calculation with all the electrons."}, "notes": ["Sites are numbered by element in the order of the structure's list, and are given only where an element's atoms differ by 0.05 e or more.", "A Bader charge is not an oxidation state: in a salt it's usually smaller, and in an alloy it also counts how the atoms share the space.", "Our own script averages the atoms' charges, and gives any maximum of the density on a bond between two like atoms of a non-metal or metalloid to those atoms.", "The remaining notes are on the crystal's structure and ground state.", "The gap in r²SCAN is typically 20 to 30% too narrow, by our tests."], "structure": {"cell": {"a": 6.812, "b": 6.866, "c": 6.742, "alpha": 94.02, "beta": 109.9, "gamma": 99.83}, "sites": [["Ca", "2i", 0.2476, 0.3464, 0.3092], ["Ca", "2i", 0.2501, 0.8794, 0.5956], ["As", "2i", 0.2764, 0.3659, 0.7922], ["As", "2i", 0.2823, 0.8298, 0.1296], ["O", "2i", 0.1176, 0.8189, 0.8787], ["O", "2i", 0.1187, 0.201, 0.5649], ["O", "2i", 0.1945, 0.6601, 0.2623], ["O", "2i", 0.3489, 0.0471, 0.2938], ["O", "2i", 0.3962, 0.5377, 0.6701], ["O", "2i", 0.4698, 0.1887, 0.8778]], "relaxed_in": "r²SCAN", "starting_structure": "a guess, made by putting other elements into another crystal's structure, and relaxing or resizing it with learned potentials"}, "values": {"mean_charges_e": {"Ca": 1.65, "As": 2.28, "O": -1.31}, "charges_of_unlike_sites_e": {"As1": 1.74, "As2": 2.82, "O1": -1.29, "O2": -1.33, "O3": -1.3, "O4": -1.33, "O5": -1.33, "O6": -1.28}, "mean_basin_volumes_Å3": {"Ca": 12.3, "As": 12.6, "O": 15.8}}, "ground_state": {"method": "r²SCAN", "program": "our DFT code", "energy_above_hull_meV_per_atom": 0, "magnetic_order": "none"}, "run_times": {"this_property": ["Our DFT code, r²SCAN single point with Bader charges (20 atoms, 150 k-points): 14 s on 16 vCPUs (AMD EPYC)."]}}